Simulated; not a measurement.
{"series": "Pairs of Ge on a site of Al with a defect on a site of O in α-Al2O3, at the charge +1", "what_changes": "the partner", "about": "These values are gathered from the members' own records, and the series may have further members that aren't given here. A pair of members is compared in the methods that have both. The methods disagree on it if two put it in opposite orders, each by more than any stated margin, and it's otherwise too close to tell if one is within that margin. Signs are counted likewise. A percentage is null where the mean size is within the margin. Agreement between methods doesn't show that they're right.", "quantities": [{"quantity": "the relaxation volume with the Fermi level tied to the conduction band's edge, in Å³", "methods_and_checks": ["Plane-wave PAW DFT, from supercells' stresses, with each method on its own lattice. Against measurements, and as a share of their mean size, HSE06 missed the volumes of 12 dopants in Si, Ge, GaAs and diamond by 20% on average, the pressure shifts of 16 levels in Si, Ge, GaAs and InP by 19%, and the traceless dipoles of 6 defects in Si and diamond by 26%, with every clear sign right. Most of those levels' shifts are largely the band's own. No other host was checked, and so no oxide or nitride."], "members": [{"member": "C on a site of O", "HSE06": 15.0, "DD-r²SCAN": 14.6, "r²SCAN": 14.9}, {"member": "N on a site of O", "HSE06": 12.0, "DD-r²SCAN": 11.7, "r²SCAN": 11.9}, {"member": "a vacancy of O", "HSE06": 9.5, "DD-r²SCAN": 9.0, "r²SCAN": 9.5}], "agreement": {"margin": 0.7, "all methods": {"on_each_member's_sign": {"agree": 3, "disagree": 0}, "on_each_pair's_order": {"agree": 3, "disagree": 0}}, "DD-r²SCAN against HSE06": {"on_each_member's_sign": {"agree": 3, "disagree": 0}, "on_each_pair's_order": {"agree": 3, "disagree": 0}, "mean_difference": -0.4, "mean_absolute_difference_as_percent_of_the_mean_size": 3.3, "mean_absolute_difference_in_changes_between_members_as_percent_of_their_mean_size": 3.6}, "r²SCAN against HSE06": {"on_each_member's_sign": {"agree": 3, "disagree": 0}, "on_each_pair's_order": {"agree": 3, "disagree": 0}, "mean_difference": -0.0667, "mean_absolute_difference_as_percent_of_the_mean_size": 0.5, "mean_absolute_difference_in_changes_between_members_as_percent_of_their_mean_size": 1.8}}}]}